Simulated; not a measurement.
{"material": "amorphous Sr₄₉Si₄₃La₈ oxide", "family": "silicate, aluminate and oxynitride glasses", "design": {"Al": 0, "Mg": 0, "Sr": 49, "La": 8, "Y": 0, "Sc": 0, "Ta": 0, "Ti": 0, "nitrogen": 0}, "nominal_atomic_percent": {"Sr": 19.84, "Si": 17.41, "La": 3.24, "O": 59.51}, "method": "One small cell of this glass, which a learned potential quenched from the melt. r²SCAN in the DFT code relaxed the atoms without spin, in a cell whose volume the potential had set, and HSE06 was run on the result. A gap lies between a cell's highest filled and lowest empty levels at Γ, so tail and defect states count. The formation energy is from the elements' crystals and O₂ and N₂ molecules, with no correction. The quench is many orders of magnitude faster than any real melt's, and the glass has no hydrogen or pores, so a deposited film may be denser or lighter. This composition may crystallise or unmix when it is really melted.", "check_against_measurements": "None of these values has been checked against measurements.", "atoms_in_the_cell": {"La": 4, "O": 47, "Si": 13, "Sr": 15}, "shows_crystalline_order": false, "formation_energy_ev_per_atom": -3.235, "r2scan_gap_ev": 4.281, "hse06_gap_ev": 5.295, "relaxation": {"converged": true, "steps": 9, "energy_change_ev": -0.127, "largest_force_left_ev_per_angstrom": 0.04}, "structure_from_the_learned_potential": {"cubic_cell_side_angstrom": 10.702, "positions_angstrom": {"La": [[5.018, 2.405, 2.865], [6.288, 1.406, 6.257], [2.165, 9.562, 1.151], [1.185, 2.624, 1.341]], "O": [[7.794, 3.601, 6.64], [9.207, 9.226, 5.105], [3.774, 7.846, 1.818], [3.866, 1.764, 5.374], [5.157, 7.46, 7.992], [6.707, 9.097, 2.093], [2.688, 1.296, 7.694], [2.104, 0.964, 0.218], [3.528, 6.331, 3.952], [2.66, 7.209, 9.869], [7.374, 8.902, 9.332], [9.49, 4.089, 1.688], [0.031, 5.821, 5.678], [5.063, 9.897, 6.862], [9.047, 0.13, 9.956], [8.095, 2.099, 2.388], [4.645, 3.066, 7.591], [2.791, 8.702, 7.65], [9.039, 6.759, 1.962], [10.546, 2.627, 3.53], [6.1, 3.338, 4.698], [7.332, 4.607, 10.384], [5.657, 4.959, 1.87], [8.938, 6.727, 7.588], [0.767, 5.709, 2.268], [5.544, 2.797, 0.456], [0.893, 9.123, 9.582], [0.189, 0.298, 6.461], [4.37, 9.606, 9.492], [10.346, 2.92, 9.946], [6.905, 5.86, 5.441], [2.236, 3.657, 6.514], [2.936, 3.383, 2.459], [10.282, 5.661, 10.526], [6.206, 0.297, 3.947], [8.47, 10.217, 7.391], [8.619, 1.102, 5.369], [0.918, 7.028, 7.877], [8.504, 4.204, 4.132], [4.392, 10.668, 2.123], [1.787, 4.298, 10.075], [6.792, 0.928, 8.802], [4.974, 8.639, 3.972], [4.855, 5.277, 10.089], [0.0, 9.424, 1.907], [10.585, 4.703, 8.062], [2.299, 8.756, 3.828]], "Si": [[1.79, 8.039, 8.817], [7.271, 4.296, 5.256], [3.336, 2.483, 6.766], [10.386, 6.157, 7.222], [5.864, 4.416, 0.344], [3.595, 7.842, 3.461], [5.545, 9.874, 2.963], [10.055, 5.614, 1.473], [9.399, 10.548, 6.048], [0.228, 4.398, 9.633], [7.851, 10.399, 8.938], [4.426, 8.935, 8.011], [9.103, 3.177, 3.005]], "Sr": [[1.96, 4.656, 4.358], [2.607, 10.348, 5.768], [10.176, 3.035, 6.07], [4.357, 1.309, 9.6], [5.501, 7.893, 10.609], [6.92, 5.308, 8.159], [3.25, 5.303, 8.274], [8.62, 10.556, 3.026], [6.788, 6.64, 3.104], [0.025, 7.717, 3.829], [8.061, 2.329, 10.626], [7.206, 8.167, 6.591], [0.602, 0.746, 8.909], [9.471, 8.404, 10.681], [3.083, 5.613, 1.166]]}}, "structure_relaxed_by_dft": {"cubic_cell_side_angstrom": 10.702, "positions_angstrom": {"La": [[4.967, 2.375, 2.886], [6.303, 1.402, 6.273], [2.17, 9.531, 1.145], [1.169, 2.617, 1.339]], "O": [[7.793, 3.615, 6.647], [9.207, 9.234, 5.089], [3.809, 7.824, 1.838], [3.856, 1.748, 5.323], [5.207, 7.478, 8.032], [6.651, 9.076, 2.17], [2.687, 1.286, 7.65], [2.121, 0.962, 0.25], [3.516, 6.316, 3.979], [2.694, 7.196, 9.87], [7.358, 8.947, 9.383], [9.496, 4.098, 1.701], [0.02, 5.862, 5.683], [5.085, 9.918, 6.905], [9.087, 0.139, 9.885], [8.168, 2.088, 2.425], [4.641, 3.036, 7.533], [2.832, 8.69, 7.645], [9.002, 6.776, 1.928], [10.606, 2.707, 3.569], [6.125, 3.34, 4.67], [7.335, 4.591, 10.379], [5.609, 5.066, 1.778], [8.938, 6.775, 7.605], [0.749, 5.767, 2.24], [5.575, 2.782, 0.515], [0.94, 9.121, 9.593], [0.172, 0.257, 6.492], [4.363, 9.606, 9.523], [10.344, 2.923, 9.927], [6.904, 5.855, 5.441], [2.234, 3.642, 6.458], [2.922, 3.388, 2.438], [10.257, 5.655, 10.524], [6.24, 0.248, 4.037], [8.393, 10.202, 7.355], [8.66, 1.123, 5.371], [0.925, 7.04, 7.886], [8.537, 4.215, 4.159], [4.363, 10.677, 2.265], [1.777, 4.311, 10.046], [6.797, 0.955, 8.813], [4.913, 8.628, 4.056], [4.852, 5.167, 9.992], [10.698, 9.434, 1.876], [10.571, 4.723, 8.054], [2.259, 8.73, 3.776]], "Si": [[1.832, 8.034, 8.814], [7.285, 4.295, 5.257], [3.327, 2.466, 6.716], [10.379, 6.186, 7.225], [5.861, 4.398, 0.317], [3.57, 7.816, 3.467], [5.522, 9.857, 3.068], [10.031, 5.628, 1.468], [9.383, 10.54, 6.054], [0.216, 4.405, 9.623], [7.844, 10.418, 8.932], [4.459, 8.941, 8.043], [9.146, 3.197, 3.036]], "Sr": [[1.887, 4.677, 4.321], [2.676, 10.308, 5.731], [10.205, 2.992, 6.098], [4.361, 1.335, 9.578], [5.504, 7.891, 10.64], [6.921, 5.325, 8.176], [3.25, 5.281, 8.216], [8.602, 10.541, 3.037], [6.707, 6.633, 3.108], [10.701, 7.736, 3.784], [8.074, 2.323, 10.648], [7.172, 8.169, 6.546], [0.654, 0.728, 8.908], [9.499, 8.41, 10.621], [3.082, 5.602, 1.12]]}}, "run_times": ["a learned potential's quench at 7 K/ps in LAMMPS, 4 melts to a run, 4 runs (398 to 400 atoms): 2,360 to 2,585 s each on 4 vCPUs (AMD EPYC, Intel Xeon).", "a learned potential's quench of 6 small cells in LAMMPS (79 atoms): 148 s on 4 vCPUs (AMD EPYC).", "r²SCAN relaxation, 6 runs (79 atoms): 24 to 88 s each on 16 vCPUs (AMD EPYC, Intel Xeon).", "r²SCAN single point, 6 runs (79 atoms): 7 to 20 s each on 16 vCPUs (AMD EPYC, Intel Xeon).", "HSE06 single point, 6 runs (79 atoms): 15 to 35 s each on 16 vCPUs (AMD EPYC, Intel Xeon)."]}